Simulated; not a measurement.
{"property": "nucleation of a metal on a surface: a small cluster, flat against heaped", "metal": "Ti", "atoms": 6, "substrate": "Si(111), with one CH₃ on each top Si atom", "series": ["Ti clusters on Si(111), with one CH₃ on each top Si atom, by the number of atoms", "Clusters of 6 atoms on Si(111), with one CH₃ on each top Si atom, by the metal", "Clusters of 6 Ti atoms, by the substrate"], "slab": "The slab was cut from the bulk crystal, with 3 bilayers and an H-capped back. The lowest bilayer and its H are held. Its cell has 99 atoms. A cluster on top may be only metastable, and bindings can't be compared between metals here.", "method": "Plane-wave PAW DFT, with a dipole correction, a 2×2 k-mesh and 0.03 eV of Gaussian smearing, from which the energies are extrapolated to none. r²SCAN+rVV10 (cutoff 510 eV) chose the structures. PBEsol (510 eV) and rev-vdW-DF2 (510 eV) relaxed those again wherever they give a value, with no wider search. All are on r²SCAN+rVV10's lattice. HSE06+D3(BJ) (510 eV) gives single points on r²SCAN+rVV10's structures. In the DFT code each final energy had a search for lower electronic states with collinear spins, which doesn't try every magnetic order. There is no spin–orbit, zero-point or thermal term, and no vibrations were calculated. The free atom is in each method's lowest state, which needn't be the real atom's.", "search": "The learned potentials PET-MAD-S v1.6.0 and PET-OMat-S v1.0.0 (with D3) and a third one relaxed 578 random, grown and altered starts, some of them as deep as the lone adatom, and any that split or came within 4.3 Å of its periodic image was dropped. r²SCAN+rVV10 at 450 eV on a 1×1 k-mesh shifted off Γ began to relax 25 of their low structures, and went on with 12, of which 4 had the full settings. A potential also chose some of the relaxations' steps, but every structure here ends on DFT's own forces (at most 0.06 eV/Å, or 0.08 in the other relaxed methods). PBEsol's values for the heaped cluster of 3 are from another structure, which another search had chosen, and which is 0.06 eV lower in that method.", "definitions": "A cluster is heaped if an atom sits on top of others, or stands over 1.2 Å above one and clearly further from the slab, so an upright one counts. Any other is called flat, and can be tilted, puckered or even three-dimensional. Either may be a saddle. One under which a bond of the slab has parted counts apart, as reacted. Reactions, alloying and defects weren't searched for. But for their difference, the energies are of the lower of flat and heaped, and a positive binding is a gain.", "known_errors": "This method missed our own marks against measurements. In r²SCAN+rVV10, dimers' binding on metals had a median error of 47% (0.09 eV; always guessing the measured median gives 34%), too strong in 6 of 14, with the right sign in 10 of 11 changes over 0.1 eV. Lone atoms' binding, nearly all on metals, had a median error of 26% (0.53 eV; always guessing the measured median gives 15%), too strong in 21 of 26, with the right sign in 48 of 62 changes over 0.1 eV. Whether the flat cluster of six is the lower gave the observed wetting in 50 of 59 pairs, and wrongly said 'wets' in 9 and 'does not wet' in 0, while guessing that metals alone are wetted gets 50. No nitride, silica or passivated face was among these. A search of twice the effort from another seed, on 25 random pairs of this sort, ended over 0.1 eV lower for 8 of 129 structures and as much higher for 1 (by at most 1.2 eV, or 11% of that one's binding against free atoms). It found 6 forms that the first hadn't, and missed 3. With a denser mesh (and a metal one layer thicker) or a wider sheet, the binding per atom of 12 clusters of four against free atoms moved by at most 0.09 eV (2%). Heaped less flat moved by at most 0.11 eV (10% of its mean size), but for one case whose new search missed the lowest heap, by 2.0 eV.", "doubts": ["Some of these results are doubtful; see the notes after them."], "energies_eV": {"binding per atom, against lone adatoms": {"PBEsol": 0.1, "rev-vdW-DF2": 0.68}, "binding of the last atom, against a lone adatom": {"PBEsol": 0.8, "rev-vdW-DF2": 1.46}, "energy per atom over the bulk metal": {"PBEsol": 2.4, "rev-vdW-DF2": 2.31}, "binding per atom, against free atoms": {"PBEsol": 3.42, "rev-vdW-DF2": 3.08}, "binding against two clusters, of 4 and 2 atoms": {"PBEsol": 2.81, "rev-vdW-DF2": 3.79}, "binding against two clusters, of 3 and 3 atoms": {"PBEsol": 5.16, "rev-vdW-DF2": 5.4}}, "agreement_on_the_sign": {"binding per atom, against lone adatoms": "too close to tell, as a value is within 0.04 eV of zero"}, "forms_not_found": {"flat": "Of the flat structures that r²SCAN+rVV10 followed, 8 became heaped."}, "reacted_over_the_lowest_intact_in_r²SCAN+rVV10_eV": -7.9, "structures_in_r²SCAN+rVV10": {"surface_cell_ang": [[11.53, 0.0], [-5.77, 9.99]], "heaped": {"shape": "three-dimensional", "raised_atoms": 3, "distances_between_neighbours_ang": [2.4, 2.45, 2.49, 2.53, 2.54, 2.54, 2.62, 2.63, 2.65, 2.74, 2.85, 2.89, 3.4], "each_atom's_nearest_in_the_slab_ang": ["H 2.17, H 2.31, C 2.48", "H 4.33", "H 2.11, H 2.33, C 2.46", "H 2.19, H 2.35, C 2.54", "H 3.92", "H 3.94"], "heights_over_the_clean_slab's_highest_atom_but_H_ang": [2.31, 4.49, 2.34, 2.38, 4.09, 4.11], "largest_move_of_a_slab_atom_but_H_ang": 0.09, "bader_charge_e": 0.55, "atoms'_Hirshfeld_moments_muB": [0.4, 1.0, -1.3, 1.0, 1.4, 1.4], "moment_of_the_cell_muB": 3.8, "work_function_eV": 3.26, "binding_within_the_cluster_lifted_off_and_frozen_eV": 13.51, "binding_of_that_frozen_cluster_to_the_slab_eV": 1.25, "distance_to_its_periodic_image_ang": 8.2, "atoms_from_its_middle_ang": ["Ti -0.91 -0.53 -0.98", "Ti 0.68 0.39 1.20", "Ti 1.71 -0.71 -0.94", "Ti 0.34 1.67 -0.91", "Ti -1.62 1.14 0.80", "Ti -0.20 -1.95 0.82"], "nearest_slab_atoms_ang": ["H 1.84 -0.05 -2.95", "H -0.53 -1.09 -3.04", "H -0.38 1.67 -2.98", "H -1.95 0.03 -2.96", "H 1.71 -1.87 -2.96", "H 1.33 2.24 -2.96", "C 2.30 -1.00 -3.31", "C -1.59 -0.95 -3.33", "C 0.31 2.46 -3.32", "H 3.34 -1.08 -2.95", "H -2.19 -1.76 -2.90", "H -0.02 3.43 -2.94"]}, "reacted": {"shape": "three-dimensional", "distances_between_neighbours_ang": [2.62, 2.68, 2.75, 2.85, 2.87, 2.92], "each_atom's_nearest_in_the_slab_ang": ["H 2.01, C 2.36, Si 2.59, Si 2.60, Si 2.61, Si 2.64, Si 2.66", "C 2.31, H 2.33, Si 2.53, Si 2.54, Si 2.57, Si 2.66", "H 2.08, H 2.29, H 2.29, C 2.38, Si 2.53, Si 2.61, Si 2.63, Si 2.69", "H 2.26, H 2.49, C 2.50, Si 2.55, Si 2.63, Si 2.68, Si 2.70, C 2.77", "H 2.18, H 2.26, C 2.30, Si 2.57, Si 2.61, C 2.61, Si 2.63"], "heights_over_the_clean_slab's_highest_atom_but_H_ang": [-1.15, -1.08, -1.2, 0.63, -0.88, -1.22], "slab_bonds_parted": {"C–Si": 3, "Si–Si": 7}, "largest_move_of_a_slab_atom_but_H_ang": 2.53, "atoms'_Hirshfeld_moments_muB": [0.2, 0.2, -0.4, 0.8, 1.0, 0.7], "moment_of_the_cell_muB": 3.0, "work_function_eV": 2.7, "distance_to_its_periodic_image_ang": 4.5, "atoms_from_its_middle_ang": ["Ti -0.26 -0.64 -0.34", "Ti 1.84 1.12 -0.26", "Ti 1.32 -3.10 -0.38", "Ti 0.31 2.52 1.45", "Ti -1.68 3.32 -0.06", "Ti -1.53 -3.22 -0.40"], "nearest_slab_atoms_ang": ["H -0.25 -1.27 1.58", "H 0.81 -2.70 1.59", "H -1.29 -4.70 1.18", "C -0.84 4.27 2.10", "H -3.32 3.87 1.38", "H -2.93 -2.61 1.26", "C 2.25 1.45 1.99", "H 1.48 -4.68 1.27", "H 2.82 -2.80 1.32", "C -0.22 -2.37 1.28", "H 3.24 1.14 1.60", "H 0.12 4.77 2.32", "Si 0.77 3.51 -0.75", "H 2.51 2.35 2.58", "H -1.45 5.08 1.68", "Si -1.64 0.96 1.25", "Si -0.04 -2.26 -2.35", "Si 3.63 1.97 -1.85", "Si 1.92 -0.87 -1.83", "Si -0.07 -4.60 -2.01", "Si -0.12 1.69 -1.84", "Si -2.23 0.93 -1.01", "Si -2.19 -1.26 -1.98", "C -1.90 -5.53 0.77", "Si 3.72 -2.30 -1.10", "H -0.81 -2.79 2.11", "Si -1.93 -5.76 -1.16", "Si -1.89 5.41 -1.72", "Si 1.85 -5.61 -1.16", "H -1.30 3.99 3.06", "Si -4.05 -2.52 -1.11", "C 3.66 -2.27 0.83", "C -4.12 4.33 0.77", "H 1.97 0.67 2.71", "C -3.94 -2.55 0.81", "H -2.91 -5.45 1.17", "Si -3.90 -4.71 -1.90", "Si -4.02 2.12 -1.91", "H 3.62 -1.25 1.22", "H -4.51 -3.40 1.19"]}}, "states_in_HSE06+D3(BJ)": {"heaped": {"moment_of_the_cell_muB": -0.1, "work_function_eV": 3.24}, "clean slab": {"band_edges_from_the_vacuum_on_a_3x3_mesh_through_Gamma_eV": [-4.23, -2.56]}}, "lone_adatom": {"binding_against_the_free_atom_eV": {"PBEsol": 3.33, "rev-vdW-DF2": 2.39}, "in_r²SCAN+rVV10": {"each_atom's_nearest_in_the_slab_ang": ["H 2.11, H 2.11, H 2.12, Si 2.47, Si 2.47, Si 2.48, C 2.55, C 2.55"], "heights_over_the_clean_slab's_highest_atom_but_H_ang": [-1.15], "largest_move_of_a_slab_atom_but_H_ang": 0.15, "bader_charge_e": 1.09, "atoms'_Hirshfeld_moments_muB": [1.6], "moment_of_the_cell_muB": 2.0, "highest_filled_and_lowest_empty_level_on_the_mesh_from_the_vacuum_eV": [-2.5, -2.43]}}, "free_atom's_unpaired_electrons": {"r²SCAN+rVV10": 4.0, "PBEsol": 4.0, "rev-vdW-DF2": 3.5, "HSE06+D3(BJ)": 2.0}, "bulk_metal_cohesive_energy_eV": {"r²SCAN+rVV10": 4.88, "PBEsol": 5.82, "rev-vdW-DF2": 5.38}, "clean_slab_in_r²SCAN+rVV10": {"band_edges_from_the_vacuum_on_a_3x3_mesh_through_Gamma_eV": [-3.96, -2.72]}, "other_runs": "Those of the lone adatom, the clean slab and the other references are in this pair's record of two atoms, and each smaller cluster's in its own.", "notes_on_the_results": {"doubts": ["The lone adatom lies 1.1 Å below the slab's highest atom but H, and so in the surface or a hollow of it.", "In r²SCAN+rVV10 the lone adatom has sunk into the surface, while 6 of the 6 atoms of the cluster that the energies use lie over 1.5 Å higher. So its bindings against lone adatoms include the cost of bringing those up, and don't say how atoms bind when they meet on top of the surface.", "The lowest cluster of 2 lies at another depth than this size's, by over 1.5 Å. So a binding that counts from such a one includes a change of place, and can be large and of either sign.", "The lone adatom is only metastable. A separate search found one that stretches or opens a bond of the surface, and is more strongly bound by 0.15 eV in r²SCAN+rVV10 (6% of its binding).", "With 2, 3, 4, 5 and 6 Ti a reacted structure lies lower in r²SCAN+rVV10, so the intact ones that the energies use are only metastable.", "The program questioned the state or energy of the lone adatom in HSE06+D3(BJ) (gap_may_close) and the heaped cluster in HSE06+D3(BJ) (gap_may_close)."]}, "run_times": ["relaxations with a learned potential, and not DFT, 4 runs (105 atoms): 1 to 34 s each on one shared H100.", "search for a cluster's structures on the learned potential PET-MAD-S v1.6.0 (105 atoms): 810 s on 8 vCPUs (AMD EPYC).", "search for a cluster's structures on the learned potential PET-OMat-S v1.0.0 (105 atoms): 913 s on 8 vCPUs (AMD EPYC).", "r²SCAN+rVV10 points of a first look at a cluster, in the DFT code, 6 runs (105 atoms): 95 to 338 s each on 8 vCPUs (AMD EPYC).", "r²SCAN+rVV10 points of a first look at a cluster (first steps chosen on PET-MAD-S v1.6.0, corrected to them), in the DFT code, 9 runs (105 atoms): 114 to 983 s each on 8 vCPUs (AMD EPYC, AMD EPYC 9755, Intel Xeon).", "r²SCAN+rVV10 points of a first look at a cluster (first steps chosen on PET-OMat-S v1.0.0, corrected to them), in the DFT code, 9 runs (105 atoms): 136 to 478 s each on 8 vCPUs (AMD EPYC, Intel Xeon).", "r²SCAN+rVV10 points that relax a cluster (first steps chosen on PET-OMat-S v1.0.0, corrected to them), in the DFT code, 3 runs (105 atoms): 123 to 2,014 s each on 8 vCPUs (AMD EPYC, Intel Xeon).", "r²SCAN+rVV10 points that relax a cluster (first steps chosen on PET-MAD-S v1.6.0, corrected to them), in the DFT code, 8 runs (105 atoms): 131 to 2,004 s each on 8 vCPUs (AMD EPYC, AMD EPYC 9755, Intel Xeon).", "r²SCAN+rVV10 points that relax a cluster, in the DFT code (105 atoms): 517 s on 8 vCPUs (Intel Xeon).", "r²SCAN+rVV10 points that relax a cluster, with the search for lower states (first steps chosen on PET-OMat-S v1.0.0, corrected to them), in the DFT code, 2 runs (105 atoms): 857 to 1,695 s each on 16 vCPUs (AMD EPYC, Intel Xeon).", "r²SCAN+rVV10 points that relax a cluster, with the search for lower states (first steps chosen on PET-MAD-S v1.6.0, corrected to them), in the DFT code, 2 runs (105 atoms): 843 to 3,136 s each on 16 vCPUs (AMD EPYC 9755, Intel Xeon 6975P-C).", "search for a cluster's structures at the lone adatom's depth, on the learned potential PET-MAD-S v1.6.0, 2 runs (105 atoms): 437 to 453 s each on 16 vCPUs (AMD EPYC).", "search for a cluster's structures at the lone adatom's depth, on the learned potential PET-OMat-S v1.0.0, 2 runs (105 atoms): 377 to 655 s each on 16 vCPUs (AMD EPYC).", "r²SCAN+rVV10 points of a first look at a cluster (first steps chosen on PET-MAD-S v1.6.0, corrected to them), in the DFT code (105 atoms): 23 s on one H100.", "PBEsol points that relax a cluster, with the search for lower states (first steps chosen on PET-OMat-S v1.0.0, corrected to them), in the DFT code (105 atoms): 635 s on 16 vCPUs (Intel Xeon).", "rev-vdW-DF2 points that relax a cluster, with the search for lower states (first steps chosen on PET-OMat-S v1.0.0, corrected to them), in the DFT code (105 atoms): 748 s on 16 vCPUs (AMD EPYC).", "HSE06+D3(BJ) single point of a cluster on its slab, with the search for lower states, in the DFT code (105 atoms): 24,868 s on 32 vCPUs (Intel Xeon).", "r²SCAN+rVV10 single points of a cluster lifted off its slab, with the search for lower states, in the DFT code (6 atoms): 550 s on 8 vCPUs (Intel Xeon)."]}